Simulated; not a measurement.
{"material": "P6₃/mmc Ti₃Al(10-10) on Fm-3m ScN(100)", "family": "metals on semiconductors and insulators", "design": {"substrate": "ScN", "film": "Ti3Al", "fit": 1}, "method": "One abrupt interface between two stoichiometric slabs in vacuum, at 0 K, with the film strained to the substrate. Indices are on the axes of each space group's standard setting. Each crystal was relaxed beforehand in r²SCAN+rVV10 in VASP. The learned potential PET-MAD ranked its faces and endings, and with D3 chose the arrangement, and but for magnetic metals and some other magnets set the film's thinning and inner displacements and each slab's far face, which DFT holds as they are. r²SCAN+rVV10 in our DFT code (PAW, 480 eV, dipole correction) relaxed up to 6 Å on each side of the interface, and the same atoms of each slab alone, for up to three pairs of endings. The values are those of the pair with the highest work of separation less the cost of its two cuts, which is the potential's less what the bare slabs gain in DFT. Band edges are those of the unstrained bulk crystals in HSE06, plus any spin–orbit shift from r²SCAN in VASP, lined up by the atoms' potentials in each slab's middle, and followed to the interface along any field there.", "check_against_measurements": {"summary": "The barriers were compared with published measurements on 249 pairs, whatever face was measured and with a pair's two barriers related by its measured gap, and were 0.45 eV off for electrons and 0.53 for holes (root mean square), with the largest misses on wide gaps. Their differences between two substrates under one metal beat predicting none, though for electrons only narrowly without the gaps of over 5 eV, but those between two metals on one substrate didn't: they were 0.44 eV off against 0.38, though 70% of those measured at 0.2 eV or more had the right sign. The works were compared with those of 62 pairs, mostly from liquid drops on ceramics or glass and then raised by 28% (the median by which the solid metals' calculated surface energies exceed their liquids' measured surface tensions), and were 0.76 J/m² too high on average, most of all on nitrides, SiC and diamond, and their differences were worse than predicting none (1.04 against 0.54 J/m²). The dipole is unchecked. Where two metals' barriers were calculated to differ by 0.65 eV or more, the measured difference was typically a third of that, so a ranking of metals is the calculation's, and may not hold in real contacts. The 25 electron barriers that were calculated at 0.6 eV or less, with 1.5 eV or more for holes, were 0.5 eV too low on average. About a fifth of the library was added after this comparison: most of its magnets, ordered alloys and semimetals, every crystal of over 24 atoms, and those with Pr, Nd or a noble gas. Eleven electron barriers with those metals, seven of them Cr's, were then 0.77 eV off, or 0.43 without Cr on BN, which was 2.2 eV too low. Three more were stopped unfinished.", "properties": {"electron barrier": {"bar": "missed, with an error in a change of substrate of 0.63 eV, against a bar of 0.40 and 1.31 for predicting no change", "least_change_taken_as_resolved": "0.65 eV"}, "hole barrier": {"bar": "missed, with an error in a change of substrate of 0.80 eV, against a bar of 0.40 and 1.71 for predicting no change", "least_change_taken_as_resolved": "0.8 eV"}}, "failed": {"a barrier's change between two metals on one substrate": "an error of 0.44 eV, against a bar of 0.40 and 0.38 for predicting no change", "work of separation": "an error in a change of 1.04 J/m², against a bar of 0.45 and 0.54 for predicting no change"}}, "known_limit": "Against measurements of liquid metals on crystals with a gap, this method's works of separation did worse than predicting no change. They are those of ideal, clean faces, and can be many times the measured ones, above all on diamond, SiC and nitrides. Our DFT code often warns that a k-mesh, which is shifted off Γ, lacks the crystal's symmetry. For 107 bulk crystals with that warning, the HSE06 gaps were within 0.1 eV of VASP's. Its effect on the slabs is untested.", "warnings": ["Nothing tests how far the two crystals would react in time, or whether this interface could be grown. Other faces, endings or oxygen contents can give very different values."], "caution": "Some of these results are doubtful; see the notes after them.", "substrate": {"formula": "ScN", "space_group": "Fm-3m", "lattice_lengths_A": [4.503, 4.503, 4.503], "face": "(100)", "cells_in_the_ending": 1, "outer_planes_before_relaxing": "ScN, ScN at 2.3 Å", "on_the_relaxed_bare_face": "each element's outermost atom lies at a depth of 0.0 Å for N and 0.0 Å for Sc", "hse06_gap_eV": 0.92, "r2scan_rvv10_gap_without_spin_orbit_coupling_eV": 0.32, "spin_orbit_coupling_included": false, "bare_ionisation_energy_eV": 4.22, "bare_electron_affinity_eV": 3.3}, "film": {"formula": "Ti3Al", "space_group": "P6_3/mmc", "lattice_lengths_A": [5.74, 5.74, 4.624], "face": "(10-10)", "cells_in_the_ending": 1, "outer_planes_before_relaxing": "Ti₂, TiAl at 0.8 Å, TiAl at 2.5 Å", "on_the_relaxed_bare_face": "each element's outermost atom lies at a depth of 0.0 Å for Ti and 0.6 Å for Al", "note": "The lattice lengths are the unstrained crystal's, and the bare levels the strained film's.", "bare_work_function_eV": 3.69}, "fit": "3 cells of Ti₃Al(10-10) on 8 of ScN(100), with [0001] along [001], in 81.1 Å² and 232 atoms; the film is strained by +4.6% and −2.6% in the plane and −1.3% along its normal", "values": {"electron_barrier_eV": -0.09, "hole_barrier_eV": 1.01, "work_of_separation_J_per_m2": 2.1, "shortest_distance_across_A": 1.99, "interface_dipole_eV": 0.48}, "standard_errors": {"electron_barrier_eV": 0.2, "hole_barrier_eV": 0.2, "interface_dipole_eV": 0.2}, "definitions": {"electron_barrier_eV": "The substrate's conduction edge less the Fermi level.", "hole_barrier_eV": "The Fermi level less the substrate's valence edge.", "work_of_separation_J_per_m2": "The energy to part the interface into two relaxed slabs, with the film still strained.", "shortest_distance_across_A": "The shortest distance between an atom of the substrate and one of the film.", "interface_dipole_eV": "How far joining raises the film's levels against the substrate's, from where a common vacuum level puts them.", "standard_errors": "Rough allowances for tied endings, a field in a slab, charge in r²SCAN's bands or a semimetal's gap on the k-mesh. They aren't statistical, and leave out the method's own error."}, "search": ["the learned potential PET-MAD, with D3's dispersion, relaxed 32 placings of 2 pairs of endings, and has a work of separation of 2.39 J/m² for this one", "ScN ends, before relaxing and in one cell of its face, in ScN, ScN at 2.3 Å", "Ti₃Al ends, before relaxing and in one cell of its face, in Ti₂, TiAl at 0.8 Å, TiAl at 2.5 Å"], "other_endings": ["in the same DFT with Ti₃Al ending in TiAl, Ti₂ at 0.8 Å, Ti₂ at 2.5 Å, which ranks 0.11 J/m² behind: electron barrier −0.07 eV, hole barrier 0.99 eV, dipole +1.07 eV and work of separation 1.93 J/m², with a bare work function of 4.30 eV for Ti₃Al and Al–N nearest across (its joined cell's furthest atom, of Ti, moved 0.94 Å; less sure, for charge in r²SCAN's own bands and a negative barrier)"], "bonding": "shortest distance across 1.99 Å (Ti–N, the film's atom first); contacts within 1.17 times their covalent radii and 0.7 Å of both atoms' shortest: Ti–N 7.4 per nm² at 1.99–2.06 Å, Al–N 1.2 per nm² at 2.23 Å, Ti–Sc 3.7 per nm² at 3.04–3.07 Å, Al–Sc 2.5 per nm² at 3.07 Å", "structure": {"cell_A": [[3.184, 3.184, 0.0], [-12.738, 12.738, 0.0], [0.0, 0.0, 50.4]], "symbols": "Sc N Sc N Sc N Sc N Sc N Sc N Sc N Sc N Sc N Sc N Sc N Sc N Sc N Sc N Sc N Sc N Sc N Sc N Sc N Sc N Sc N Sc N Sc N Sc N Sc N Sc N Sc N Sc N Sc N Sc N Sc N Sc N Sc N Sc N Sc N Sc N Sc N Sc N Sc N Sc N Sc N Sc N Sc N Sc N Sc N Sc N Sc N Sc N Sc N Sc N Sc N Sc N Sc N Sc N Sc N Sc N Sc N Sc N Sc N Sc N Sc N Sc N Sc N Sc N Sc N Sc N Sc N Sc N Sc N Sc N Sc N Sc N Sc N Sc N Sc N Sc N Sc N Sc N Sc N Sc N Ti Ti Al Ti Ti Al Ti Ti Ti Ti Al Ti Ti Al Ti Ti Ti Ti Al Ti Ti Al Ti Ti Ti Ti Al Ti Ti Al Ti Ti Ti Ti Al Ti Ti Al Ti Ti Ti Ti Al Ti Ti Al Ti Ti Ti Ti Al Ti Ti Al Ti Ti Ti Ti Al Ti Ti Al Ti Ti Ti Ti Al Ti Ti Al Ti Ti", "substrate_atoms": 160, "positions_from_the_learned_potential_A": [[-7.96, 11.14, 7.72], [-6.37, 12.74, 7.7], [-9.55, 9.55, 9.9], [-7.96, 11.14, 9.88], [-7.96, 11.15, 12.12], [-9.55, 9.55, 12.12], [-9.55, 9.55, 14.37], [-7.96, 11.15, 14.37], [-7.96, 11.15, 16.62], [-9.55, 9.55, 16.62], [-9.55, 9.55, 18.87], [-7.96, 11.15, 18.87], [-7.96, 11.15, 21.12], [-9.55, 9.55, 21.12], [-9.55, 9.55, 23.33], [-7.95, 11.14, 23.37], [-7.96, 11.15, 25.57], [-9.56, 9.56, 25.57], [-9.57, 9.58, 27.67], [-7.97, 11.16, 27.96], [-7.96, 14.33, 7.72], [-9.55, 12.74, 7.7], [-9.55, 12.74, 9.9], [-7.96, 14.33, 9.88], [-11.15, 11.15, 12.12], [-9.55, 12.74, 12.12], [-9.55, 12.74, 14.37], [-11.15, 11.15, 14.37], [-11.15, 11.15, 16.62], [-9.55, 12.74, 16.62], [-9.55, 12.74, 18.87], [-11.15, 11.15, 18.87], [-11.15, 11.15, 21.12], [-9.55, 12.74, 21.12], [-9.55, 12.73, 23.33], [-11.14, 11.14, 23.36], [-11.16, 11.16, 25.54], [-9.54, 12.73, 25.6], [-9.66, 12.84, 27.79], [-11.16, 11.16, 27.9], [-4.78, 7.96, 7.72], [-3.18, 9.55, 7.7], [-6.37, 6.37, 9.9], [-4.78, 7.96, 9.88], [-4.78, 7.96, 12.12], [-6.37, 6.37, 12.12], [-6.37, 6.37, 14.37], [-4.78, 7.96, 14.37], [-4.78, 7.96, 16.62], [-6.37, 6.37, 16.62], [-6.37, 6.37, 18.87], [-4.78, 7.96, 18.87], [-4.78, 7.96, 21.12], [-6.37, 6.37, 21.12], [-6.37, 6.37, 23.34], [-4.78, 7.97, 23.37], [-4.77, 7.95, 25.58], [-6.36, 6.36, 25.63], [-6.34, 6.34, 27.82], [-4.71, 7.9, 27.91], [-4.78, 11.14, 7.72], [-6.37, 9.55, 7.7], [-6.37, 9.55, 9.9], [-4.78, 11.14, 9.88], [-7.96, 7.96, 12.12], [-6.37, 9.55, 12.12], [-6.37, 9.55, 14.37], [-7.96, 7.96, 14.37], [-7.96, 7.96, 16.62], [-6.37, 9.55, 16.62], [-6.37, 9.55, 18.87], [-7.96, 7.96, 18.87], [-7.96, 7.96, 21.12], [-6.37, 9.55, 21.12], [-6.36, 9.55, 23.35], [-7.96, 7.96, 23.38], [-7.95, 7.95, 25.58], [-6.36, 9.55, 25.65], [-6.32, 9.51, 27.85], [-7.99, 7.99, 27.91], [-1.59, 4.78, 7.72], [0.0, 6.37, 7.7], [-3.18, 3.18, 9.9], [-1.59, 4.78, 9.88], [-1.59, 4.78, 12.12], [-3.18, 3.18, 12.12], [-3.18, 3.18, 14.37], [-1.59, 4.78, 14.37], [-1.59, 4.78, 16.62], [-3.18, 3.18, 16.62], [-3.18, 3.18, 18.87], [-1.59, 4.78, 18.87], [-1.59, 4.78, 21.12], [-3.18, 3.18, 21.12], [-3.19, 3.19, 23.31], [-1.6, 4.78, 23.33], [-1.58, 4.76, 25.51], [-3.19, 3.19, 25.55], [-3.17, 3.17, 27.69], [-1.58, 4.77, 27.76], [-1.59, 7.96, 7.72], [-3.18, 6.37, 7.7], [-3.18, 6.37, 9.9], [-1.59, 7.96, 9.88], [-4.78, 4.78, 12.12], [-3.18, 6.37, 12.12], [-3.18, 6.37, 14.37], [-4.78, 4.78, 14.37], [-1.59, 7.96, 16.62], [-3.18, 6.37, 16.62], [-3.18, 6.37, 18.87], [-4.78, 4.78, 18.87], [-4.78, 4.78, 21.12], [-3.18, 6.37, 21.12], [-3.19, 6.37, 23.32], [-4.78, 4.78, 23.36], [-4.78, 4.78, 25.52], [-3.18, 6.37, 25.57], [-3.1, 6.29, 27.69], [-4.71, 4.72, 27.89], [-11.15, 14.33, 7.72], [-9.55, 15.92, 7.7], [-12.73, 12.74, 9.9], [1.59, 1.59, 9.88], [-11.15, 14.33, 12.12], [0.0, 0.0, 12.12], [-12.74, 12.74, 14.37], [1.59, 1.59, 14.37], [-11.15, 14.33, 16.62], [-12.74, 12.74, 16.62], [-12.74, 12.74, 18.87], [-11.15, 14.33, 18.87], [-11.15, 14.33, 21.12], [-12.74, 12.74, 21.12], [-12.74, 12.74, 23.31], [-11.14, 14.33, 23.32], [1.58, 1.6, 25.52], [-0.01, 0.01, 25.56], [-0.04, 0.04, 27.7], [1.56, 1.62, 27.66], [1.59, 4.78, 7.72], [0.0, 3.18, 7.7], [0.0, 3.18, 9.9], [1.59, 4.78, 9.88], [-1.59, 1.59, 12.12], [0.0, 3.18, 12.12], [0.0, 3.18, 14.37], [-1.59, 1.59, 14.37], [1.59, 4.78, 16.62], [0.0, 3.18, 16.62], [0.0, 3.18, 18.87], [-1.59, 1.59, 18.87], [-1.59, 1.59, 21.12], [0.0, 3.18, 21.12], [0.0, 3.18, 23.31], [-1.59, 1.59, 23.33], [-1.6, 1.6, 25.5], [-0.01, 3.2, 25.54], [0.01, 3.18, 27.72], [1.56, 4.81, 27.81], [-9.12, 12.3, 42.7], [-6.93, 10.12, 42.7], [-9.62, 9.62, 42.08], [-11.74, 11.74, 42.03], [-8.02, 11.21, 40.39], [-5.9, 9.09, 40.37], [-10.71, 10.72, 39.66], [-8.52, 8.52, 39.66], [-6.92, 10.12, 37.91], [-9.13, 12.32, 37.91], [-11.74, 11.75, 37.14], [-9.61, 9.62, 37.2], [-5.9, 9.09, 35.46], [-8.02, 11.21, 35.52], [-8.6, 8.6, 34.75], [-10.63, 10.64, 34.75], [-9.01, 12.2, 33.06], [-7.11, 10.3, 33.1], [-9.63, 9.64, 32.1], [-11.71, 11.71, 32.52], [-8.02, 11.2, 29.96], [-6.11, 9.3, 30.91], [-10.83, 10.84, 29.88], [-8.34, 8.34, 29.88], [-4.87, 8.06, 42.7], [-2.68, 5.87, 42.7], [-5.37, 5.37, 42.08], [-7.49, 7.5, 42.03], [-3.77, 6.97, 40.39], [-1.65, 4.84, 40.37], [-6.46, 6.47, 39.66], [-4.27, 4.28, 39.66], [-2.67, 5.87, 37.91], [-4.88, 8.07, 37.91], [-7.49, 7.5, 37.14], [-5.37, 5.38, 37.2], [-1.65, 4.85, 35.46], [-3.78, 6.97, 35.52], [-4.35, 4.35, 34.75], [-6.39, 6.4, 34.75], [-4.77, 7.96, 32.94], [-2.67, 5.86, 32.64], [-5.23, 5.23, 32.47], [-7.62, 7.62, 32.61], [-4.39, 7.57, 29.89], [-1.55, 4.73, 30.03], [-6.54, 6.55, 30.82], [-4.67, 4.67, 29.89], [-0.62, 3.81, 42.7], [1.56, 1.62, 42.7], [-1.12, 1.13, 42.08], [-3.25, 3.25, 42.03], [0.47, 2.72, 40.39], [-10.14, 13.34, 40.37], [-2.22, 2.22, 39.66], [-0.02, 0.03, 39.66], [1.57, 1.62, 37.91], [-0.64, 3.82, 37.91], [-3.25, 3.25, 37.14], [-1.12, 1.13, 37.2], [-10.15, 13.34, 35.46], [0.47, 2.72, 35.52], [-0.1, 0.11, 34.75], [-2.14, 2.15, 34.75], [-0.64, 3.83, 32.94], [1.47, 1.72, 33.01], [-1.19, 1.19, 32.42], [-3.18, 3.18, 31.96], [0.52, 2.67, 30.68], [-10.05, 13.24, 30.81], [-1.78, 1.78, 29.81], [-12.68, 12.68, 30.55]], "relaxed_positions_A": [[-7.96, 11.14, 7.72], [-6.37, 12.74, 7.7], [-9.55, 9.55, 9.9], [-7.96, 11.14, 9.88], [-7.96, 11.15, 12.12], [-9.55, 9.55, 12.12], [-9.55, 9.55, 14.37], [-7.96, 11.15, 14.37], [-7.96, 11.15, 16.62], [-9.55, 9.55, 16.62], [-9.55, 9.55, 18.87], [-7.96, 11.15, 18.87], [-7.96, 11.15, 21.12], [-9.55, 9.55, 21.12], [-9.55, 9.55, 23.35], [-7.96, 11.14, 23.4], [-7.96, 11.15, 25.58], [-9.56, 9.56, 25.63], [-9.57, 9.57, 27.71], [-7.97, 11.15, 28.05], [-7.96, 14.33, 7.72], [-9.55, 12.74, 7.7], [-9.55, 12.74, 9.9], [-7.96, 14.33, 9.88], [-11.15, 11.15, 12.12], [-9.55, 12.74, 12.12], [-9.55, 12.74, 14.37], [-11.15, 11.15, 14.37], [-11.15, 11.15, 16.62], [-9.55, 12.74, 16.62], [-9.55, 12.74, 18.87], [-11.15, 11.15, 18.87], [-11.15, 11.15, 21.12], [-9.55, 12.74, 21.12], [-9.56, 12.74, 23.35], [-11.14, 11.14, 23.39], [-11.17, 11.17, 25.57], [-9.55, 12.73, 25.65], [-9.66, 12.84, 27.84], [-11.15, 11.15, 27.97], [-4.78, 7.96, 7.72], [-3.18, 9.55, 7.7], [-6.37, 6.37, 9.9], [-4.78, 7.96, 9.88], [-4.78, 7.96, 12.12], [-6.37, 6.37, 12.12], [-6.37, 6.37, 14.37], [-4.78, 7.96, 14.37], [-4.78, 7.96, 16.62], [-6.37, 6.37, 16.62], [-6.37, 6.37, 18.87], [-4.78, 7.96, 18.87], [-4.78, 7.96, 21.12], [-6.37, 6.37, 21.12], [-6.37, 6.37, 23.36], [-4.78, 7.96, 23.38], [-4.77, 7.95, 25.62], [-6.36, 6.36, 25.66], [-6.34, 6.34, 27.87], [-4.71, 7.89, 27.92], [-4.78, 11.14, 7.72], [-6.37, 9.55, 7.7], [-6.37, 9.55, 9.9], [-4.78, 11.14, 9.88], [-7.96, 7.96, 12.12], [-6.37, 9.55, 12.12], [-6.37, 9.55, 14.37], [-7.96, 7.96, 14.37], [-7.96, 7.96, 16.62], [-6.37, 9.55, 16.62], [-6.37, 9.55, 18.87], [-7.96, 7.96, 18.87], [-7.96, 7.96, 21.12], [-6.37, 9.55, 21.12], [-6.36, 9.54, 23.37], [-7.96, 7.96, 23.39], [-7.94, 7.94, 25.61], [-6.36, 9.55, 25.68], [-6.32, 9.5, 27.88], [-8.0, 8.0, 27.92], [-1.59, 4.78, 7.72], [0.0, 6.37, 7.7], [-3.18, 3.18, 9.9], [-1.59, 4.78, 9.88], [-1.59, 4.78, 12.12], [-3.18, 3.18, 12.12], [-3.18, 3.18, 14.37], [-1.59, 4.78, 14.37], [-1.59, 4.78, 16.62], [-3.18, 3.18, 16.62], [-3.18, 3.18, 18.87], [-1.59, 4.78, 18.87], [-1.59, 4.78, 21.12], [-3.18, 3.18, 21.12], [-3.19, 3.19, 23.33], [-1.59, 4.78, 23.35], [-1.58, 4.76, 25.55], [-3.18, 3.18, 25.59], [-3.17, 3.17, 27.73], [-1.59, 4.77, 27.82], [-1.59, 7.96, 7.72], [-3.18, 6.37, 7.7], [-3.18, 6.37, 9.9], [-1.59, 7.96, 9.88], [-4.78, 4.78, 12.12], [-3.18, 6.37, 12.12], [-3.18, 6.37, 14.37], [-4.78, 4.78, 14.37], [-1.59, 7.96, 16.62], [-3.18, 6.37, 16.62], [-3.18, 6.37, 18.87], [-4.78, 4.78, 18.87], [-4.78, 4.78, 21.12], [-3.18, 6.37, 21.12], [-3.19, 6.37, 23.34], [-4.78, 4.78, 23.37], [-4.78, 4.78, 25.55], [-3.18, 6.36, 25.6], [-3.11, 6.29, 27.72], [-4.71, 4.71, 27.92], [-11.15, 14.33, 7.72], [-9.55, 15.92, 7.7], [-12.73, 12.74, 9.9], [1.59, 1.59, 9.88], [-11.15, 14.33, 12.12], [0.0, 0.0, 12.12], [-12.74, 12.74, 14.37], [1.59, 1.59, 14.37], [-11.15, 14.33, 16.62], [-12.74, 12.74, 16.62], [-12.74, 12.74, 18.87], [-11.15, 14.33, 18.87], [-11.15, 14.33, 21.12], [-12.74, 12.74, 21.12], [-12.74, 12.74, 23.34], [-11.14, 14.33, 23.35], [1.58, 1.6, 25.58], [-0.01, 0.01, 25.61], [-0.04, 0.04, 27.84], [1.56, 1.62, 27.71], [1.59, 4.78, 7.72], [0.0, 3.18, 7.7], [0.0, 3.18, 9.9], [1.59, 4.78, 9.88], [-1.59, 1.59, 12.12], [0.0, 3.18, 12.12], [0.0, 3.18, 14.37], [-1.59, 1.59, 14.37], [1.59, 4.78, 16.62], [0.0, 3.18, 16.62], [0.0, 3.18, 18.87], [-1.59, 1.59, 18.87], [-1.59, 1.59, 21.12], [0.0, 3.18, 21.12], [0.0, 3.18, 23.33], [-1.59, 1.59, 23.36], [-1.59, 1.59, 25.54], [-0.01, 3.19, 25.59], [0.01, 3.18, 27.75], [1.56, 4.81, 27.88], [-9.09, 12.27, 42.79], [-6.9, 10.08, 42.79], [-9.59, 9.59, 42.17], [-11.71, 11.71, 42.12], [-8.0, 11.18, 40.48], [-5.87, 9.06, 40.46], [-10.68, 10.68, 39.75], [-8.49, 8.49, 39.75], [-6.89, 10.08, 38.0], [-9.1, 12.28, 38.0], [-11.71, 11.71, 37.23], [-9.59, 9.59, 37.29], [-5.88, 9.06, 35.55], [-8.0, 11.18, 35.61], [-8.57, 8.57, 34.84], [-10.61, 10.61, 34.84], [-8.95, 12.13, 33.14], [-7.04, 10.22, 33.2], [-9.59, 9.59, 32.13], [-11.58, 11.58, 32.58], [-8.0, 11.18, 30.04], [-6.09, 9.28, 30.94], [-10.84, 10.84, 29.91], [-8.3, 8.3, 29.88], [-4.85, 8.02, 42.79], [-2.66, 5.84, 42.79], [-5.35, 5.34, 42.17], [-7.47, 7.46, 42.12], [-3.75, 6.93, 40.48], [-1.63, 4.81, 40.46], [-6.44, 6.44, 39.75], [-4.25, 4.24, 39.75], [-2.65, 5.84, 38.0], [-4.86, 8.04, 38.0], [-7.47, 7.47, 37.23], [-5.34, 5.34, 37.29], [-1.63, 4.81, 35.55], [-3.75, 6.94, 35.61], [-4.32, 4.32, 34.84], [-6.36, 6.37, 34.84], [-4.78, 7.96, 32.98], [-2.67, 5.86, 32.8], [-5.2, 5.2, 32.54], [-7.6, 7.6, 32.63], [-4.39, 7.57, 29.93], [-1.56, 4.75, 30.05], [-6.52, 6.53, 30.89], [-4.67, 4.67, 29.93], [-0.6, 3.78, 42.79], [1.59, 1.59, 42.79], [-1.1, 1.1, 42.17], [-3.22, 3.22, 42.12], [0.5, 2.69, 40.48], [-10.12, 13.3, 40.46], [-2.19, 2.19, 39.75], [0.0, -0.0, 39.75], [1.6, 1.59, 38.0], [-0.61, 3.79, 38.0], [-3.22, 3.22, 37.23], [-1.1, 1.1, 37.29], [-10.12, 13.31, 35.55], [0.49, 2.69, 35.61], [-0.08, 0.08, 34.84], [-2.12, 2.12, 34.84], [-0.62, 3.8, 33.04], [1.47, 1.72, 33.03], [-1.25, 1.25, 32.51], [-3.2, 3.2, 32.05], [0.51, 2.67, 30.73], [-10.02, 13.2, 30.87], [-1.77, 1.77, 29.88], [-12.65, 12.65, 30.9]], "largest_force_eV_per_A": 0.067}, "notes_on_the_results": {"warnings": ["The Fermi level has reached r²SCAN's own conduction band, whose carriers hold it back, so the barriers are less sure. The edges are read just behind the relaxed atoms.", "A negative barrier's size isn't reliable, since the edges were corrected after the charge had settled, and the k-mesh misses the band's extremum. It means that there is little or no barrier, and that the other is about the gap."]}, "run_times": ["structure search with the learned potential PET-MAD and D3 (232 atoms): 273 s on 16 vCPUs (AMD EPYC).", "r²SCAN+rVV10 potentials and edges of a bulk crystal in our DFT code (2 atoms): 3 s on 16 vCPUs (AMD EPYC).", "HSE06 band edges of a bulk crystal in our DFT code (2 atoms): 4 s on 16 vCPUs (AMD EPYC).", "r²SCAN+rVV10 relaxation of a slab in our DFT code, 5 runs (72 to 232 atoms): 178 to 2,521 s each on 16 vCPUs (AMD EPYC, Intel Xeon).", "r²SCAN+rVV10 single point of a slab in our DFT code, 2 runs (232 atoms): 312 to 315 s each on 60 vCPUs (Intel Xeon).", "r²SCAN+rVV10 single point of a slab in our DFT code, 3 runs (72 to 160 atoms): 70 to 278 s each on 16 vCPUs (Intel Xeon)."]}